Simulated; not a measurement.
{"material": "Fddd Ag₂SO₄(001) on P-3m1 ZrS₂(0001)", "family": "junctions of semiconductors and insulators", "design": {"substrate": "ZrS2", "film": "Ag2SO4", "fit": 1}, "method": "One abrupt interface between two stoichiometric slabs in vacuum, at 0 K, with the film strained to the substrate. Indices are on the axes of each space group's standard setting. Each crystal was relaxed beforehand in r²SCAN+rVV10 in VASP. The learned potential PET-MAD ranked its faces and endings, and with D3 chose the arrangement, and but for magnetic metals and some other magnets set the film's thinning and inner displacements and each slab's far face, which DFT holds as they are. r²SCAN+rVV10 in our DFT code (PAW, 480 eV, dipole correction) relaxed up to 6 Å on each side of the interface, and the same atoms of each slab alone, for up to three pairs of endings. The values are those of the pair with the highest work of separation less the cost of its two cuts, which is the potential's less what the bare slabs gain in DFT. Band edges are those of the unstrained bulk crystals in HSE06, plus any spin–orbit shift from r²SCAN in VASP, lined up by the atoms' potentials in each slab's middle, and followed to the interface along any field there.", "check_against_measurements": {"summary": "The valence offsets were compared with published measurements on 103 pairs, whatever face was measured, and the conduction offsets on 40, many of them derived from measured gaps. They were 0.91 and 0.93 eV off (root mean square). Half of the valence offsets were within 0.38 eV, but 19 missed by over 1 eV, and the worst by 3.9 eV. Sorted afterwards, those with a face that is said to be made neutral by a partly filled plane, or with a warning of a field, did no better than predicting no change, and those with a gap of over 6 eV were about 1.2 eV off. The work and the dipole are unchecked. About a fifth of the library was added after this comparison: most of its magnets, ordered alloys and semimetals, every crystal of over 24 atoms, and those with Pr, Nd or a noble gas.", "properties": {"valence offset": {"bar": "missed, with a mean error in a change of 0.92 eV, against a bar of 0.35 and 1.76 for predicting no change", "least_change_taken_as_resolved": "0.95 eV"}, "conduction offset": {"bar": "missed, with a mean error in a change of 0.70 eV, against a bar of 0.35 and 1.42 for predicting no change", "least_change_taken_as_resolved": "0.95 eV"}}}, "known_limit": "Our DFT code often warns that a k-mesh, which is shifted off Γ, lacks the crystal's symmetry. For 107 bulk crystals with that warning, the HSE06 gaps were within 0.1 eV of VASP's. Its effect on the slabs is untested.", "warnings": ["Nothing tests how far the two crystals would react in time, or whether this interface could be grown. Other faces, endings or oxygen contents can give very different values."], "caution": "Some of these results are doubtful; see the notes after them.", "substrate": {"formula": "ZrS2", "space_group": "P-3m1", "lattice_lengths_A": [3.678, 3.678, 5.856], "face": "(0001)", "cells_in_the_ending": 1, "outer_planes_before_relaxing": "S, Zr at 1.4 Å, S at 2.9 Å", "on_the_relaxed_bare_face": "each element's outermost atom lies at a depth of 0.0 Å for S and 1.4 Å for Zr", "hse06_gap_eV": 1.67, "r2scan_rvv10_gap_without_spin_orbit_coupling_eV": 1.17, "spin_orbit_coupling_included": true, "bare_ionisation_energy_eV": 6.84, "bare_electron_affinity_eV": 5.17}, "film": {"formula": "Ag2SO4", "space_group": "Fddd", "lattice_lengths_A": [5.774, 10.155, 12.617], "face": "(001)", "cells_in_the_ending": 1, "outer_planes_before_relaxing": "O₂, Ag₂S at 0.9 Å, O₂ at 1.7 Å", "on_the_relaxed_bare_face": "each element's outermost atom lies at a depth of 0.0 Å for O, 0.8 Å for S and 1.1 Å for Ag", "note": "The lattice lengths are the unstrained crystal's, and the bare levels the strained film's.", "hse06_gap_eV": 3.16, "r2scan_rvv10_gap_without_spin_orbit_coupling_eV": 1.77, "spin_orbit_coupling_included": true, "bare_ionisation_energy_eV": 7.48, "bare_electron_affinity_eV": 4.32}, "fit": "3 cells of Ag₂SO₄(001) on 7 of ZrS₂(0001), with [3-10] along [5-4-10], in 82.0 Å² and 210 atoms; the film is strained by −2.7% and −4.2% in the plane and +4.1% along its normal", "values": {"valence_offset_eV": 0.4, "conduction_offset_eV": 1.89, "work_of_separation_J_per_m2": 0.3, "shortest_distance_across_A": 2.56, "interface_dipole_eV": 1.04, "alignment": "staggered (type II), with the lower conduction edge in ZrS₂ and the higher valence edge in Ag₂SO₄"}, "standard_errors": {}, "definitions": {"valence_offset_eV": "The film's valence edge less the substrate's.", "conduction_offset_eV": "The film's conduction edge less the substrate's.", "work_of_separation_J_per_m2": "The energy to part the interface into two relaxed slabs, with the film still strained.", "shortest_distance_across_A": "The shortest distance between an atom of the substrate and one of the film.", "interface_dipole_eV": "How far joining raises the film's levels against the substrate's, from where a common vacuum level puts them."}, "search": ["the learned potential PET-MAD, with D3's dispersion, relaxed 32 placings, and has a work of separation of 0.35 J/m² for this one", "ZrS₂ ends, before relaxing and in one cell of its face, in S, Zr at 1.4 Å, S at 2.9 Å", "Ag₂SO₄ ends, before relaxing and in one cell of its face, in O₂, Ag₂S at 0.9 Å, O₂ at 1.7 Å"], "other_endings": [], "bonding": "shortest distance across 2.56 Å (Ag–S, the film's atom first); contacts within 1.17 times their covalent radii and 0.7 Å of both atoms' shortest: Ag–S 2.4 per nm² at 2.56–2.64 Å", "structure": {"cell_A": [[-1.839, 9.555, 0.0], [-7.356, -6.37, 0.0], [0.0, 0.0, 56.0]], "symbols": "S Zr S S Zr S S Zr S S Zr S S Zr S S Zr S S Zr S S Zr S S Zr S S Zr S S Zr S S Zr S S Zr S S Zr S S Zr S S Zr S S Zr S S Zr S S Zr S S Zr S S Zr S S Zr S S Zr S S Zr S S Zr S S Zr S S Zr S S Zr S O O Ag Ag S O O O O Ag Ag S O O O O Ag Ag S O O O O Ag Ag S O O O O Ag Ag S O O O O Ag Ag S O O O O Ag Ag S O O O O Ag Ag S O O O O Ag Ag S O O O O Ag Ag S O O O O Ag Ag S O O O O Ag Ag S O O O O Ag Ag S O O O O Ag Ag S O O O O Ag Ag S O O O O Ag Ag S O O O O Ag Ag S O O O O Ag Ag S O O", "substrate_atoms": 84, "positions_from_the_learned_potential_A": [[-3.68, -2.13, 7.33], [-5.52, -3.2, 8.76], [-5.52, -1.07, 10.2], [-3.68, -2.12, 13.12], [-5.52, -3.19, 14.56], [-5.52, -1.06, 16.0], [-3.68, -2.12, 18.98], [-5.52, -3.19, 20.42], [-5.52, -1.06, 21.86], [-3.67, -2.14, 24.81], [-5.5, -3.16, 26.27], [-5.54, -1.03, 27.63], [-5.52, 1.05, 7.33], [-7.36, -0.01, 8.76], [-7.36, 2.12, 10.2], [-5.52, 1.06, 13.12], [-7.36, -0.0, 14.56], [-7.36, 2.12, 16.0], [-5.52, 1.06, 18.98], [-7.36, -0.0, 20.42], [-7.36, 2.12, 21.86], [-5.53, 1.06, 24.74], [-7.37, -0.01, 26.18], [-7.32, 2.1, 27.64], [-1.84, 1.05, 7.33], [-3.68, -0.01, 8.76], [-3.68, 2.12, 10.2], [-1.84, 1.06, 13.12], [-3.68, -0.0, 14.56], [-3.68, 2.12, 16.0], [-1.84, 1.06, 18.98], [-3.68, -0.0, 20.42], [-3.68, 2.12, 21.86], [-1.81, 1.04, 24.8], [-3.71, 0.02, 26.18], [-3.7, 2.13, 27.59], [-3.68, 4.24, 7.33], [-5.52, 3.17, 8.76], [-5.52, 5.3, 10.2], [-3.68, 4.25, 13.12], [-5.52, 3.19, 14.56], [-5.52, 5.31, 16.0], [-3.68, 4.25, 18.98], [-5.52, 3.19, 20.42], [-5.52, 5.31, 21.86], [-3.68, 4.28, 24.77], [-5.53, 3.18, 26.19], [-5.51, 5.28, 27.68], [-7.36, 4.24, 7.33], [-1.84, 9.54, 8.76], [-7.36, -4.25, 10.2], [-7.36, 4.25, 13.12], [0.0, 0.0, 14.56], [-7.36, -4.25, 16.0], [-7.36, 4.25, 18.98], [0.0, 0.0, 20.42], [-7.36, -4.25, 21.86], [-7.4, 4.27, 24.82], [-9.18, 3.17, 26.28], [-7.39, -4.22, 27.72], [-7.36, -2.13, 7.33], [-1.84, 3.17, 8.76], [-1.84, 5.3, 10.2], [-7.36, -2.12, 13.12], [-1.84, 3.19, 14.56], [-1.84, 5.31, 16.0], [-7.36, -2.12, 18.98], [-1.84, 3.19, 20.42], [-1.84, 5.31, 21.86], [-7.35, -2.15, 24.79], [-1.87, 3.18, 26.19], [-1.83, 5.29, 27.66], [-1.84, 7.42, 7.33], [-3.68, 6.36, 8.76], [-1.84, -1.07, 10.2], [-1.84, 7.43, 13.12], [-3.68, 6.37, 14.56], [-1.84, -1.06, 16.0], [-1.84, 7.43, 18.98], [-3.68, 6.37, 20.42], [-1.84, -1.06, 21.86], [-1.88, 7.46, 24.82], [-3.68, 6.35, 26.27], [-1.87, -1.05, 27.73], [-6.07, -3.82, 48.67], [-7.71, 3.33, 48.67], [-7.23, 1.41, 47.61], [-6.53, -1.9, 47.61], [-5.97, -5.02, 47.83], [-7.17, -5.13, 46.93], [-6.59, 4.65, 46.95], [-7.52, 1.92, 45.18], [-6.26, -2.39, 45.18], [-7.44, -4.52, 44.47], [-6.34, 4.05, 44.48], [-5.05, -2.36, 44.31], [-5.05, -3.56, 43.45], [-8.73, 3.08, 43.44], [-5.97, 3.61, 41.94], [-0.45, 2.28, 41.93], [-7.24, -6.1, 41.01], [-4.69, -3.93, 41.02], [-7.81, -2.89, 41.07], [-7.17, 2.39, 40.19], [-6.6, -2.86, 40.2], [-7.52, -5.52, 38.61], [-6.25, 5.05, 38.62], [-7.44, 2.97, 37.79], [-6.32, -3.44, 37.8], [-6.89, -0.24, 37.74], [-6.89, -1.44, 36.88], [-6.89, 0.96, 36.87], [-5.95, -3.85, 35.36], [-7.93, 3.31, 35.37], [-7.16, 1.39, 34.45], [-6.47, -1.85, 34.42], [-6.01, -5.05, 34.49], [-7.17, -5.01, 33.58], [-6.62, 4.45, 33.66], [-7.58, 1.79, 32.06], [-6.21, -2.19, 32.03], [-7.65, -4.18, 30.27], [-6.27, 4.03, 31.2], [-5.0, -2.4, 31.2], [-5.24, -3.54, 30.27], [-8.5, 3.18, 30.32], [-2.4, 6.8, 48.67], [-2.19, 4.39, 48.67], [-1.71, 2.48, 47.61], [-1.02, -0.84, 47.61], [-2.29, 5.6, 47.83], [-3.5, 5.49, 46.93], [-8.43, -0.66, 46.95], [-2.0, 2.98, 45.18], [-2.58, 8.23, 45.18], [-3.76, 6.1, 44.47], [-8.18, -1.26, 44.48], [-8.73, 1.89, 44.31], [-1.37, 7.06, 43.45], [-3.22, 4.15, 43.44], [-7.81, -1.69, 41.94], [-4.13, 6.52, 41.93], [-3.57, 4.52, 41.01], [-8.37, 0.32, 41.02], [-2.29, -1.83, 41.07], [-1.66, 3.46, 40.19], [-2.92, 7.76, 40.2], [-3.84, 5.1, 38.61], [-8.09, -0.26, 38.62], [-1.93, 4.03, 37.79], [-2.65, 7.17, 37.8], [-1.37, 0.82, 37.74], [-1.37, -0.38, 36.88], [-1.38, 2.02, 36.87], [-2.22, 6.81, 35.33], [-2.33, 4.41, 35.31], [-1.7, 2.48, 34.25], [-1.05, -0.84, 34.26], [-2.25, 5.61, 34.45], [-3.43, 5.66, 33.55], [-8.38, -0.79, 33.61], [-1.91, 2.94, 31.76], [-2.66, 8.36, 31.81], [-3.69, 6.06, 31.05], [-8.16, -1.25, 31.13], [-8.71, 1.94, 31.08], [-8.72, 0.75, 30.18], [-3.36, 3.98, 30.11], [-4.24, 1.49, 48.67], [-4.03, -0.92, 48.67], [-3.55, -2.83, 47.61], [-4.7, 3.41, 47.61], [-4.13, 0.29, 47.83], [-5.34, 0.18, 46.93], [-2.91, 0.4, 46.95], [-3.84, -2.33, 45.18], [-4.42, 2.92, 45.18], [-5.6, 0.79, 44.47], [-2.66, -0.2, 44.48], [-3.21, 2.95, 44.31], [-3.21, 1.75, 43.45], [-5.06, -1.16, 43.44], [-2.3, -0.63, 41.94], [-5.97, 1.22, 41.93], [-5.41, -0.79, 41.01], [-2.86, 1.38, 41.02], [-5.97, 2.42, 41.07], [-3.5, -1.85, 40.19], [-4.76, 2.45, 40.2], [-5.68, -0.21, 38.61], [-2.58, 0.8, 38.62], [-3.77, -1.28, 37.79], [-4.49, 1.86, 37.8], [-5.05, 5.07, 37.74], [-5.05, 3.87, 36.88], [-5.06, 6.27, 36.87], [-4.07, 1.49, 35.4], [-4.08, -0.91, 35.35], [-3.55, -2.93, 34.42], [-4.69, 3.5, 34.48], [-4.08, 0.31, 34.5], [-5.31, 0.3, 33.65], [-2.9, 0.34, 33.61], [-3.82, -2.7, 32.05], [-4.34, 3.06, 32.13], [-5.7, 0.77, 31.2], [-2.4, -0.56, 30.14], [-3.27, 2.88, 31.11], [-3.45, 1.56, 30.48], [-4.71, -1.16, 30.43]], "relaxed_positions_A": [[-3.68, -2.13, 7.33], [-5.52, -3.2, 8.76], [-5.52, -1.07, 10.2], [-3.68, -2.12, 13.12], [-5.52, -3.19, 14.56], [-5.52, -1.06, 16.0], [-3.68, -2.12, 18.98], [-5.52, -3.19, 20.42], [-5.52, -1.06, 21.86], [-3.68, -2.16, 24.85], [-5.51, -3.17, 26.32], [-5.54, -1.03, 27.66], [-5.52, 1.05, 7.33], [-7.36, -0.01, 8.76], [-7.36, 2.12, 10.2], [-5.52, 1.06, 13.12], [-7.36, 0.0, 14.56], [-7.36, 2.12, 16.0], [-5.52, 1.06, 18.98], [-7.36, 0.0, 20.42], [-7.36, 2.12, 21.86], [-5.53, 1.05, 24.76], [-7.38, -0.01, 26.21], [-7.32, 2.09, 27.68], [-1.84, 1.05, 7.33], [-3.68, -0.01, 8.76], [-3.68, 2.12, 10.2], [-1.84, 1.06, 13.12], [-3.68, 0.0, 14.56], [-3.68, 2.12, 16.0], [-1.84, 1.06, 18.98], [-3.68, 0.0, 20.42], [-3.68, 2.12, 21.86], [-1.81, 1.03, 24.83], [-3.71, 0.01, 26.21], [-3.7, 2.11, 27.62], [-3.68, 4.24, 7.33], [-5.52, 3.17, 8.76], [-5.52, 5.3, 10.2], [-3.68, 4.25, 13.12], [-5.52, 3.19, 14.56], [-5.52, 5.31, 16.0], [-3.68, 4.25, 18.98], [-5.52, 3.19, 20.42], [-5.52, 5.31, 21.86], [-3.68, 4.28, 24.81], [-5.53, 3.18, 26.22], [-5.52, 5.27, 27.72], [-7.36, 4.24, 7.33], [-1.84, 9.54, 8.76], [-7.36, -4.25, 10.2], [-7.36, 4.25, 13.12], [0.0, 0.0, 14.56], [-7.36, -4.25, 16.0], [-7.36, 4.25, 18.98], [0.0, 0.0, 20.42], [-7.36, -4.25, 21.86], [-7.41, 4.26, 24.86], [-9.18, 3.18, 26.34], [-7.4, -4.23, 27.78], [-7.36, -2.13, 7.33], [-1.84, 3.17, 8.76], [-1.84, 5.3, 10.2], [-7.36, -2.12, 13.12], [-1.84, 3.19, 14.56], [-1.84, 5.31, 16.0], [-7.36, -2.12, 18.98], [-1.84, 3.19, 20.42], [-1.84, 5.31, 21.86], [-7.35, -2.16, 24.81], [-1.87, 3.18, 26.22], [-1.82, 5.28, 27.69], [-1.84, 7.42, 7.33], [-3.68, 6.36, 8.76], [-1.84, -1.07, 10.2], [-1.84, 7.43, 13.12], [-3.68, 6.37, 14.56], [-1.84, -1.06, 16.0], [-1.84, 7.43, 18.98], [-3.68, 6.37, 20.42], [-1.84, -1.06, 21.86], [-1.89, 7.46, 24.86], [-3.69, 6.35, 26.33], [-1.88, -1.05, 27.79], [-6.07, -3.82, 48.63], [-7.7, 3.33, 48.62], [-7.22, 1.41, 47.56], [-6.53, -1.9, 47.57], [-5.96, -5.02, 47.78], [-7.17, -5.13, 46.89], [-6.58, 4.65, 46.9], [-7.51, 1.92, 45.13], [-6.25, -2.4, 45.14], [-7.43, -4.52, 44.43], [-6.33, 4.04, 44.44], [-5.04, -2.36, 44.27], [-5.04, -3.57, 43.4], [-8.73, 3.08, 43.4], [-5.96, 3.61, 41.89], [-0.44, 2.27, 41.89], [-7.24, -6.11, 40.97], [-4.69, -3.93, 40.97], [-7.8, -2.89, 41.02], [-7.17, 2.39, 40.15], [-6.59, -2.86, 40.16], [-7.51, -5.52, 38.57], [-6.25, 5.04, 38.58], [-7.44, 2.97, 37.75], [-6.32, -3.45, 37.76], [-6.88, -0.24, 37.7], [-6.88, -1.44, 36.84], [-6.89, 0.96, 36.83], [-5.94, -3.85, 35.31], [-7.96, 3.32, 35.3], [-7.18, 1.35, 34.45], [-6.48, -1.81, 34.44], [-6.01, -5.05, 34.42], [-7.16, -4.99, 33.49], [-6.6, 4.45, 33.6], [-7.57, 1.83, 32.04], [-6.22, -2.2, 32.02], [-7.6, -4.23, 30.41], [-6.27, 4.04, 31.22], [-5.0, -2.38, 31.2], [-5.23, -3.52, 30.26], [-8.51, 3.17, 30.27], [-2.39, 6.79, 48.63], [-2.19, 4.39, 48.62], [-1.71, 2.47, 47.56], [-1.01, -0.84, 47.57], [-2.28, 5.59, 47.78], [-3.49, 5.48, 46.89], [-8.42, -0.66, 46.9], [-1.99, 2.98, 45.13], [-2.57, 8.22, 45.14], [-3.75, 6.1, 44.43], [-8.17, -1.26, 44.44], [-8.72, 1.88, 44.27], [-1.36, 7.05, 43.4], [-3.21, 4.14, 43.4], [-7.8, -1.7, 41.89], [-4.12, 6.52, 41.89], [-3.56, 4.51, 40.97], [-8.36, 0.31, 40.97], [-2.28, -1.83, 41.02], [-1.65, 3.45, 40.15], [-2.91, 7.75, 40.16], [-3.83, 5.1, 38.57], [-8.08, -0.27, 38.58], [-1.92, 4.03, 37.75], [-2.64, 7.17, 37.76], [-1.36, 0.82, 37.7], [-1.36, -0.38, 36.84], [-1.37, 2.02, 36.83], [-2.22, 6.81, 35.29], [-2.31, 4.41, 35.27], [-1.69, 2.42, 34.3], [-1.05, -0.78, 34.3], [-2.25, 5.61, 34.41], [-3.43, 5.64, 33.51], [-8.39, -0.77, 33.56], [-1.91, 2.95, 31.78], [-2.65, 8.38, 31.81], [-3.68, 6.05, 31.11], [-8.16, -1.23, 31.16], [-8.7, 1.94, 31.08], [-8.73, 0.75, 30.18], [-3.34, 3.99, 30.13], [-4.23, 1.49, 48.63], [-4.03, -0.92, 48.62], [-3.54, -2.84, 47.56], [-4.69, 3.41, 47.57], [-4.12, 0.29, 47.78], [-5.33, 0.18, 46.89], [-2.9, 0.4, 46.9], [-3.83, -2.33, 45.13], [-4.41, 2.91, 45.14], [-5.59, 0.79, 44.43], [-2.65, -0.2, 44.44], [-3.2, 2.94, 44.27], [-3.2, 1.74, 43.4], [-5.05, -1.17, 43.4], [-2.29, -0.64, 41.89], [-5.96, 1.21, 41.89], [-5.4, -0.8, 40.97], [-2.85, 1.37, 40.97], [-5.96, 2.41, 41.02], [-3.49, -1.86, 40.15], [-4.75, 2.44, 40.16], [-5.67, -0.21, 38.57], [-2.57, 0.8, 38.58], [-3.76, -1.28, 37.75], [-4.48, 1.86, 37.76], [-5.04, 5.07, 37.7], [-5.04, 3.87, 36.84], [-5.05, 6.26, 36.83], [-4.03, 1.49, 35.33], [-4.08, -0.91, 35.31], [-3.55, -2.97, 34.44], [-4.68, 3.52, 34.48], [-4.07, 0.3, 34.45], [-5.32, 0.3, 33.62], [-2.92, 0.31, 33.52], [-3.82, -2.68, 32.05], [-4.34, 3.03, 32.12], [-5.67, 0.8, 31.26], [-2.42, -0.55, 30.24], [-3.25, 2.88, 31.11], [-3.41, 1.57, 30.44], [-4.73, -1.14, 30.42]], "largest_force_eV_per_A": 0.019}, "notes_on_the_results": {"warnings": ["The slab of Ag₂SO₄ carries a field, by which its levels are put 0.16 eV higher at the interface than in its middle. The values are less sure for that."]}, "run_times": ["structure search with the learned potential PET-MAD and D3 (210 atoms): 1,100 s on 16 vCPUs (AMD EPYC).", "r²SCAN+rVV10 potentials and edges of a bulk crystal in our DFT code, 2 runs (3 to 14 atoms): 7 to 11 s each on 16 vCPUs (AMD EPYC, Intel Xeon).", "HSE06 band edges of a bulk crystal in our DFT code, 2 runs (3 to 14 atoms): 8 to 24 s each on 16 vCPUs (AMD EPYC).", "r²SCAN+rVV10 relaxation of a slab in our DFT code, 3 runs (84 to 210 atoms): 39 to 600 s each on 16 vCPUs (AMD EPYC).", "r²SCAN+rVV10 single point of a slab in our DFT code (210 atoms): 257 s on 60 vCPUs (Intel Xeon).", "r²SCAN+rVV10 single point of a slab in our DFT code, 2 runs (84 to 126 atoms): 64 to 142 s each on 16 vCPUs (AMD EPYC)."]}